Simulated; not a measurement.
{"formula": "FrHgCmSe3", "space_group": "Cmcm", "property": "altermagnetism and spin splitting", "method": {"name": "r²SCAN+rVV10", "program": "dft", "known_error": "Its classing of a given order agreed with a second analysis for all 137 antiferromagnets in our tests, so it is as sure as the calculated order and structure."}, "notes": ["The values leave out spin–orbit coupling.", "The remaining notes are on the crystal's structure and ground state.", "Nearly all the compounds of Cm and Fr from which the hull is built are copies of like elements' compounds, so a missing competing phase is likelier than usual.", "The gap in r²SCAN+rVV10 is typically 20 to 30% too narrow, by our tests.", "With spin–orbit coupling a gap in r²SCAN+rVV10 is usually too narrow, so it needn't be nearer the real one than the gap without.", "r²SCAN+rVV10 can choose the wrong magnetic order, or give one to a crystal that really has none."], "caution": "The crystal's structure or ground state is in some doubt; see the notes after the results.", "values": {"is_altermagnet": false, "largest_spin_moment_within_a_sphere_μB": 6.75, "best_other_order_less_best_altermagnet_meV_per_magnetic_atom": -4.7}, "structure": {"cell": {"a": 4.309, "b": 16.11, "c": 11.194}, "sites": [["Fr", "4c", 0, 0.2575, 0.25], ["Hg", "4c", 0, 0.548, 0.25], ["Cm", "4a", 0, 0, 0], ["Se", "4c", 0, 0.9418, 0.25], ["Se", "8f", 0, 0.3781, 0.5434]], "relaxed_in": "r²SCAN+rVV10", "starting_structure": "a guess, made by putting other elements into another crystal's structure, with its cell estimated from like compounds, by learned potentials and a fit to DFT's volumes"}, "ground_state": {"method": "r²SCAN+rVV10", "program": "dft", "energy_above_hull_meV_per_atom": 0, "magnetic_order": "antiferromagnetic"}, "notes_on_the_results": {"notes": ["In the calculated order, spins are opposed in all of the Cm–Cm pairs at 4.31 Å and in all at 5.60 Å. The real crystal's pattern can be another.", "It isn't an altermagnet, since a translation takes one spin's atoms to the other's, which makes the two spins' bands the same at every k-point. Of the orders that were searched, the best altermagnet lies 4.7 meV per Cm higher. That compares the best order of each sort on the structure and k-points of the search's rougher runs, and so leaves out what each gains by relaxing.", "The remaining notes are on the crystal's structure and ground state.", "The ground state's band edges weren't searched for again with spin–orbit coupling, so its gap with that may be too wide."]}}